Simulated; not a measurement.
{"film": "amorphous In–Ga–Zn oxide (In:Ga:Zn = 4:2:3)", "defect": "one added F", "series": "Added F atoms in amorphous In–Ga–Zn oxide (In:Ga:Zn = 4:2:3), from site to site", "method": "Plane-wave PAW DFT in our DFT code, at the one k-point (¼, ¼, ¼) and at the film's own fixed lattice. r²SCAN found the structures, with the middle of a smooth cutoff at 330 eV in the searches and then at 540 eV. HSE06, DD-PBE0 and HISS are single points at those structures, at 510 eV. DD-PBE0 has 1/ε∞ = 0.267 of exact exchange, by the film's calculated ε∞, and HISS is a double range-separated hybrid. An even number of electrons was relaxed without spin, and then tested for a lower magnetic state in r²SCAN, but not in the hybrids. \"HSE06, relaxed\" is no single point, but has each structure converged again in HSE06. At each charge DFT relaxed starting structures about the site. Where a first round of those gave a form of the wanted sort, with an even number of electrons, a learned potential proposed more. The lowest form of that sort was taken, which needn't be the lowest in the cell. Where hops were searched, it then settled, step by step, into any lower minimum that it reaches with its charge kept, either over less than 0.2 eV or, if that minimum is no hop away, by a way no higher than its lowest hop. The film wasn't annealed about it. Only the ion F⁻ was searched, between the film's atoms or in the place of an O that it pushes out. The first starts lay within about 3.5 Å of the chosen O, and were followed wherever they relaxed to. A hop moves the defect by over 1.5 Å, or changes which anions are bonded to each other. It keeps its charge all the way, and in r²SCAN has a barrier back of at least 0.15 eV. Ways on which the charge leaves for a band weren't aimed at, and don't count. A move of under 2.5 Å counts only if the ion both loses a metal and gains one. Changing places with an O was hardly searched. A hop may only cross the void that it's in, and leaving that can take several times as much, so the lowest doesn't show how mobile it is. A hop's barrier is r²SCAN's highest saddle over the start, with no zero-point energy or correction for images. Where it has several, those within 0.1 eV of that one were tested too, and some lower ones, as where its prefactor is large. Its rate adds the waiting time over any of them that lengthens the wait by a quarter or more in some method. An untested one may still be the slowest. A rate is along that one way, and counts no time in any minimum but the start. A hop's end may fall further. A single hop may be undone, so these aren't the activation energies of diffusion. Climbing-image nudged elastic bands (NEBs) ran towards the likeliest neighbouring minima. A saddle was sought at each hump, and any that converged was relaxed down both sides, until saddles, or NEBs with no hump, joined the two ends, or a few rounds had run. The lowest hops found are given, with each sort of end in turn. Rates are from harmonic transition-state theory with quantum modes and no thermal expansion, times Skodje and Truhlar's tunnelling factor for a parabolic barrier. A prefactor is one saddle's rate divided by exp(−barrier/kT), so it includes the zero-point energy, which the barrier leaves out. Every method's rate has r²SCAN's prefactor, in which any other mode within 15 cm⁻¹ of zero counts as 15. The modes are the whole cell's, at the lower cutoff. Structures and charges are r²SCAN's. A way that was still unjoined after a few rounds of NEBs was dropped, unless those put it under every joined hop, in which case more were run. In, Ga and Zn count as bonded to O, F or N within 2.65, 2.35 and 2.5 Å, and to Cl within 0.35 more. Two anions are bonded within 2.1 Å, or 2.3 with Cl. A metal's count of O leaves out an added O₂. Its bond to O is broken or made if it passes that length by 0.15 Å on both sides.", "film's_making": "The film is modelled by 6 cubic, periodic and stoichiometric cells of 168 atoms, with no surface and no hydrogen of their own. A learned potential cooled each from a melt, at 10 K/ps from 1,900 to 700 K, at no pressure. 2 more of this film's cells were dropped for beginning to crystallise. r²SCAN relaxed the cells to zero pressure, though a cube keeps a shear stress of about 1 GPa, and aged them: it put a vacancy (neutral, and +2) or a proton at each O, or a hydride beside each metal atom, relaxed, undid that and relaxed again, and kept any form that was over 0.04 eV lower with no O–O or metal–metal bond. A wider search can still find lower ones. A sputtered or ALD film isn't made so, and its structure may differ.", "known_errors": "At 14 sites of seven such defects in two compositions, r²SCAN's search was repeated with about twice the starts and paths. Two, of F and Cl in an O's place, found lower starts and hadn't ended. Of the others' 14 lowest barriers, eight stayed within 0.05 eV, and six fell, by 3 to 23%, so a lower hop is often missed. Converged again in cells four times as large, in r²SCAN at the lower cutoff, 13 barriers moved by 0.06 eV (root mean square; 4% of their mean), and one of them by about 20%. Another, which moves 26 atoms, didn't converge there. At the same structures, 94 r²SCAN barriers, none of them O₂'s, differed in VASP by 0.05 eV (root mean square; 4% of their mean), and the oxide ion's by 9%. Against the RPA at the same structures, 131 barriers of F, Cl, N₂ and the oxide ion differed by 8% in r²SCAN, 4% in HSE06, 5% in DD-PBE0 and 14% in HISS (root mean squares, over their mean of 1.3 eV). These defects' prefactors weren't tested, and nor was the harmonic approximation.", "lab_check": "We know of no measured barrier or rate that is surely this defect's, so these values are unchecked.", "cell": {"atoms": "In32 Ga16 Zn24 O96", "side_Å": 12.91, "film's_density_g/cm³": 6.04}, "site": "cell 5, site 96, an O that was chosen at random, apart from its cell's others", "charges": [{"charge": "−1", "start": {"it_is": "a fluoride ion", "its_anions": [{"atom": "F", "its_metals_(and_how_many_O_each_has)": "Zn at 2.00 Å (4 O), In at 2.24 Å (5 O), In at 2.25 Å (6 O)", "Bader_charge_e": -0.79}]}, "search": "21 relaxations at neighbouring places, 27 NEBs and 17 saddles, some of which may be the same", "hops": [{"hop": "F moves to another place", "its_move_Å": 3.94, "its_metals": {"kept": "none", "lost": "In2Zn", "gained": "GaZn"}, "saddles_on_the_way": 1, "film's_change": {"furthest_move": "F by 3.94 Å", "move_over_0.5_Å": "1 F, 4 O, 1 Ga, 1 Zn and 1 In", "bonds_broken": "2 In–O, 2 Ga–O and 2 Zn–O", "bonds_made": "4 In–O, 1 Ga–O and 2 Zn–O"}, "saddle": {"its_unstable_mode_moves_most": "F", "its_anions": [{"atom": "F", "its_metals_(and_how_many_O_each_has)": "Zn at 1.98 Å (4 O), Ga at 1.98 Å (4 O)", "Bader_charge_e": -0.81}], "atoms_within_3.5_Å_of_the_moving_F_xyz": "F 0.00 0.00 0.00; Zn -0.45 -1.89 -0.35; Ga 1.95 0.34 -0.02; O 1.33 1.65 1.19; O -1.66 -0.92 -1.69; O 1.60 0.83 -1.93; O -1.59 -1.75 1.25; O 2.28 -1.48 0.10; In -0.23 2.90 0.54; In -0.18 -0.47 -3.15; Zn -3.14 -0.11 -0.75; In 0.86 0.77 3.03; O 0.77 -2.13 -2.35; O -0.58 2.89 -1.67", "imaginary_wavenumber_cm⁻¹": 62}, "end": {"it_is": "a fluoride ion", "its_anions": [{"atom": "F", "its_metals_(and_how_many_O_each_has)": "Ga at 2.04 Å (4 O), Zn at 2.13 Å (4 O)", "Bader_charge_e": -0.82}]}, "end_over_the_start_eV": {"r²SCAN": 0.52, "HSE06": 0.69, "DD-PBE0": 0.71, "HISS": 0.94, "HSE06, relaxed": 0.68}, "barrier_eV": {"r²SCAN": 1.48, "HSE06": 1.57, "DD-PBE0": 1.59, "HISS": 1.76, "HSE06, relaxed": 1.56}, "barrier's_range_across_methods": {"eV": 0.28, "percent_of_their_mean": 17}, "zero-point_change_eV": -0.05, "rates": {"100 °C": {"prefactor_THz": 120.0, "log10_of_the_rate_per_second": {"r²SCAN": -5.9, "HSE06": -7.1, "DD-PBE0": -7.4, "HISS": -9.7, "HSE06, relaxed": -7.0}, "range_in_decades": 3.7}, "250 °C": {"prefactor_THz": 100.0, "log10_of_the_rate_per_second": {"r²SCAN": -0.3, "HSE06": -1.1, "DD-PBE0": -1.3, "HISS": -2.9, "HSE06, relaxed": -1.0}, "range_in_decades": 2.7}, "400 °C": {"prefactor_THz": 99.0, "log10_of_the_rate_per_second": {"r²SCAN": 2.9, "HSE06": 2.3, "DD-PBE0": 2.1, "HISS": 0.8, "HSE06, relaxed": 2.3}, "range_in_decades": 2.1}}}, {"hop": "F moves to another place", "its_move_Å": 2.23, "its_metals": {"kept": "In", "lost": "InZn", "gained": "Ga"}, "saddles_on_the_way": 1, "film's_change": {"furthest_move": "F by 2.23 Å", "move_over_0.5_Å": "1 F and 3 O", "bonds_broken": "2 In–O and 1 Ga–O", "bonds_made": "4 In–O and 1 Zn–O"}, "saddle": {"its_unstable_mode_moves_most": "F", "its_anions": [{"atom": "F", "its_metals_(and_how_many_O_each_has)": "Zn at 2.11 Å (4 O), In at 2.22 Å (5 O)", "Bader_charge_e": -0.82}], "atoms_within_3.5_Å_of_the_moving_F_xyz": "F 0.00 0.00 0.00; Zn 0.22 -1.47 -1.50; In 1.29 1.02 1.49; O -1.03 -2.20 -0.13; Ga -0.39 -1.89 1.50; O 1.65 1.91 -0.40; O -0.66 1.63 1.91; O 0.99 -1.01 2.37; O 2.24 -1.00 -1.53; O -0.90 -0.51 -2.87; Ga 2.56 0.81 -1.53; In -2.46 1.90 0.87; Zn -2.50 0.26 -2.05; O 3.21 0.15 1.10; In 0.25 3.37 -0.87", "imaginary_wavenumber_cm⁻¹": 68}, "end": {"it_is": "a fluoride ion", "its_anions": [{"atom": "F", "its_metals_(and_how_many_O_each_has)": "Ga at 2.05 Å (4 O), In at 2.12 Å (5 O)", "Bader_charge_e": -0.81}]}, "end_over_the_start_eV": {"r²SCAN": 0.98, "HSE06": 1.0, "DD-PBE0": 1.01, "HISS": 1.09, "HSE06, relaxed": 0.99}, "barrier_eV": {"r²SCAN": 1.6, "HSE06": 1.59, "DD-PBE0": 1.6, "HISS": 1.7, "HSE06, relaxed": 1.59}, "barrier's_range_across_methods": {"eV": 0.11, "percent_of_their_mean": 7}, "zero-point_change_eV": -0.02, "rates": {"100 °C": {"prefactor_THz": 25.0, "log10_of_the_rate_per_second": {"r²SCAN": -8.2, "HSE06": -8.1, "DD-PBE0": -8.3, "HISS": -9.6, "HSE06, relaxed": -8.1}, "range_in_decades": 1.5}, "250 °C": {"prefactor_THz": 25.0, "log10_of_the_rate_per_second": {"r²SCAN": -2.0, "HSE06": -1.9, "DD-PBE0": -2.1, "HISS": -3.0, "HSE06, relaxed": -1.9}, "range_in_decades": 1.1}, "400 °C": {"prefactor_THz": 25.0, "log10_of_the_rate_per_second": {"r²SCAN": 1.4, "HSE06": 1.5, "DD-PBE0": 1.4, "HISS": 0.7, "HSE06, relaxed": 1.5}, "range_in_decades": 0.8}}}], "barriers_of_the_other_hops_that_were_found,_in_r²SCAN_at_the_lower_cutoff_eV": [1.65, 1.65, 1.67, 2.16, 2.3], "notes": ["r²SCAN's search also met a minimum 0.19 eV under the start, with the defect 4.1 Å away and 2 of the atoms moved by over 0.5 Å."]}], "note_on_the_runs": "A run of rough relaxations has up to four, with the time of all and the steps of the longest.", "run_times": ["rough r²SCAN relaxations of a search, in our DFT code, 6 runs (169 atoms): 145 to 1,818 s each on 4 vCPUs (AMD EPYC, Intel Xeon).", "rough r²SCAN bands, with their saddles and descents, in our DFT code, 27 runs (169 atoms): 200 to 5,487 s each on 4 vCPUs (AMD EPYC, Intel Xeon).", "r²SCAN saddle search and single point, in our DFT code, 2 runs (169 atoms): 285 to 569 s each on 8 vCPUs (AMD EPYC, Intel Xeon).", "single points in HSE06, DD-PBE0, HISS, with the search for lower states, in our DFT code, 4 runs (169 atoms): 42 to 69 s each on one H100.", "HSE06 saddle search and single point, in our DFT code, 2 runs (169 atoms): 33 to 35 s each on one H100.", "r²SCAN relaxation and single point, in our DFT code, 2 runs (169 atoms): 440 to 632 s each on 8 vCPUs (Intel Xeon).", "HSE06 relaxation and single point, in our DFT code, 2 runs (169 atoms): 25 to 34 s each on one H100.", "the whole cell's rough r²SCAN force constants, by finite differences, in our DFT code, 3 runs (169 atoms): 215 to 244 s each on one H100."]}